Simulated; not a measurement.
{"property": "energy of a planar fault", "host": "Ir3Ta", "host_structure": "L1₂", "fault": "coherent twin boundary on (1 1 1)", "series": ["The coherent twin boundary on (1 1 1) in L1₂ crystals", "Planar faults in L1₂ Ir3Ta"], "definition": "The energy is the excess over the perfect crystal, for each unit of the fault's area. The crystal is mirrored across the boundary. A negative energy means that the faulted crystal lies below the perfect one.", "method": "r²SCAN, with plane waves and PAW, in a periodic cell of 64 atoms with no vacuum, and two boundaries in its 36 Å. The learned potential PET-MAD relaxed 4 shaken starts, and 4 in cells doubled in the plane. r²SCAN relaxed the ideal structure, the potential's lowest and a shake of the best, with the atoms and the cell's third vector free. No atom was added or removed. The plane waves faded out smoothly about a cutoff of 570 eV, with Gaussian smearing of 0.2 eV, and energies are taken to zero width. It was relaxed on 8×8×1 k-points, and its energy is on 15×15×3. The DFT code's search for lower electronic states ran on each final structure, on the coarser mesh, and included magnetic ones. PBEsol, RPBE and LDA repeated it as single points on r²SCAN's structures, at 330, 330 and 330 eV. The structures were scaled by 0.996 for PBEsol, 1.010 for RPBE and 0.991 for LDA, which brings the pure host to that functional's own volume. There is no spin–orbit coupling, and no vibration or temperature. Neighbours are listed out to 3.36 Å, or to 1.22 times the nearest one's distance if that is more.", "known_errors": "Boundaries of this sort haven't been checked against measurements. Cells half as long again moved 14 faults' energies by 1.2 mJ/m² (0.5%) on average, and at most by 9 (2.5%). A search with about three times the starts changed none of 19 boundaries drawn at random. A metal's expansion is an estimate, corrected by the finer mesh's stress and a guessed stiffness, and can differ by 0.05 Å from its relaxed structure's.", "fault_energy_mJ_per_m2": {"r2SCAN": 0.3, "PBEsol": -12.4, "RPBE": -5.8, "LDA": -17.6}, "agreement": "A method is within 2 of zero, so the sign is unsure. They span 17.9, or 198% of their mean size.", "at_the_fault_r2SCAN": {"energy_for_each_cell_of_the_plane_meV": 0.5, "area_of_that_cell_ang2": 26.33, "on_the_coarser_mesh_mJ_per_m2": -16.0, "expansion_along_the_normal_ang": -0.02, "nearest_inequivalent_atoms": [{"element": "Ta", "height_ang": -4.51, "neighbours_ang": "3 Ir at 2.748, 6 Ir at 2.757, 3 Ir at 2.762", "bader_charge_e": 1.8}, {"element": "Ir", "height_ang": -4.49, "neighbours_ang": "2 Ir at 2.745, 1 Ta at 2.749, 6 Ir at 2.757, 2 Ta at 2.757, 1 Ta at 2.806", "bader_charge_e": -0.59}, {"element": "Ir", "height_ang": -2.26, "neighbours_ang": "4 Ir at 2.744, 2 Ir at 2.753, 3 Ta at 2.757, 1 Ta at 2.762, 2 Ir at 2.771", "bader_charge_e": -0.59}, {"element": "Ta", "height_ang": -2.18, "neighbours_ang": "3 Ir at 2.723, 6 Ir at 2.758, 3 Ir at 2.806", "bader_charge_e": 1.8}, {"element": "Ir", "height_ang": 0.0, "neighbours_ang": "2 Ir at 2.694, 2 Ta at 2.723, 4 Ir at 2.753, 2 Ta at 2.757, 2 Ir at 2.820", "bader_charge_e": -0.63}, {"element": "Ta", "height_ang": 0.0, "neighbours_ang": "12 Ir at 2.757", "bader_charge_e": 1.8}]}, "starts_on_the_coarser_mesh_r2SCAN": [{"start": "the ideal structure", "atoms": 64, "energy_mJ_per_m2": -16.0, "sideways_move_from_the_ideal_ang": 0.0, "ended": "as the one given"}, {"start": "the potential's lowest", "atoms": 64, "energy_mJ_per_m2": -16.0, "sideways_move_from_the_ideal_ang": 0.0}, {"start": "a shake of the best", "atoms": 64, "energy_mJ_per_m2": -16.0, "sideways_move_from_the_ideal_ang": 0.0}], "perfect_crystal_r2SCAN": {"space_group": "Pm-3m (221)", "unstrained_cell_to_which_the_indices_refer": {"a_ang": 3.899, "b_ang": 3.899, "c_ang": 3.899, "alpha": 90.0, "beta": 90.0, "gamma": 90.0}, "bulk_modulus_at_fixed_shape_and_sites_GPa": 349, "atoms": [{"element": "Ir", "neighbours_ang": "8 Ir at 2.757, 4 Ta at 2.757", "bader_charge_e": -0.6}, {"element": "Ta", "neighbours_ang": "12 Ir at 2.757", "bader_charge_e": 1.8}]}, "structure_r2SCAN": {"space_group": "P6_3/mmc (194)", "cell_ang": [[5.514, 0.0, 0.0], [2.757, 4.775, 0.0], [0.0, 0.0, 35.985]], "atoms_ang": ["Ta 5.514 3.184 0.029", "Ir 1.379 0.796 0.029", "Ir 2.757 3.184 0.029", "Ir 4.136 0.796 0.029", "Ta 2.757 1.592 2.291", "Ir 6.892 3.979 2.279", "Ir 5.514 1.593 2.279", "Ir 4.137 3.979 2.279", "Ta 0.000 0.000 4.518", "Ir 4.137 2.388 4.531", "Ir 2.757 -0.001 4.531", "Ir 1.378 2.388 4.531", "Ta 5.514 3.184 6.842", "Ir 1.385 0.800 6.770", "Ir 2.757 3.176 6.770", "Ir 4.129 0.800 6.770", "Ir 4.104 3.998 9.025", "Ir 5.514 1.556 9.025", "Ir 6.924 3.998 9.025", "Ta 2.757 1.592 9.025", "Ir 4.129 0.800 11.281", "Ir 2.757 3.176 11.281", "Ir 1.385 0.800 11.281", "Ta 5.514 3.184 11.208", "Ir 1.378 2.388 13.519", "Ir 2.757 -0.001 13.519", "Ir 4.137 2.388 13.519", "Ta 0.000 0.000 13.532", "Ir 4.137 3.979 15.771", "Ir 5.514 1.593 15.771", "Ir 6.892 3.979 15.771", "Ta 2.757 1.592 15.760", "Ir 4.136 0.796 18.021", "Ir 2.757 3.184 18.021", "Ir 1.379 0.796 18.021", "Ta 5.514 3.184 18.021", "Ir 1.378 2.388 20.272", "Ir 2.757 -0.001 20.272", "Ir 4.137 2.388 20.272", "Ta 0.000 0.000 20.283", "Ir 4.137 3.979 22.523", "Ir 5.514 1.593 22.523", "Ir 6.892 3.979 22.523", "Ta 2.757 1.592 22.511", "Ir 4.143 0.792 24.762", "Ir 2.757 3.192 24.762", "Ir 1.372 0.792 24.762", "Ta 5.514 3.184 24.834", "Ir 1.410 2.370 27.018", "Ir 2.757 0.036 27.018", "Ir 4.104 2.370 27.018", "Ta 0.000 0.000 27.018", "Ta 5.514 3.184 29.201", "Ir 1.372 0.792 29.273", "Ir 2.757 3.192 29.273", "Ir 4.143 0.792 29.273", "Ta 2.757 1.592 31.524", "Ir 6.892 3.979 31.512", "Ir 5.514 1.593 31.512", "Ir 4.137 3.979 31.512", "Ta 0.000 0.000 33.752", "Ir 4.137 2.388 33.764", "Ir 2.757 -0.001 33.764", "Ir 1.378 2.388 33.764"]}, "run_times": ["r²SCAN relaxation of the perfect crystal, in the DFT code (4 atoms): 40 s on 8 vCPUs (AMD EPYC).", "a search of a boundary's structures on the learned potential PET-MAD (64 atoms): 52 s on 16 vCPUs (AMD EPYC).", "r²SCAN relaxation of a fault, with single points of it and of the perfect crystal, in the DFT code (64 atoms): 7,315 s on 16 vCPUs (Intel Xeon).", "PBEsol search for the perfect crystal's volume, in the DFT code (4 atoms): 6 s on 8 vCPUs (AMD EPYC).", "PBEsol single points on r²SCAN's structures, in the DFT code (64 atoms): 714 s on 16 vCPUs (AMD EPYC 9755).", "RPBE search for the perfect crystal's volume, in the DFT code (4 atoms): 7 s on 8 vCPUs (AMD EPYC).", "RPBE single points on r²SCAN's structures, in the DFT code (64 atoms): 633 s on 16 vCPUs (AMD EPYC 9755).", "LDA search for the perfect crystal's volume, in the DFT code (4 atoms): 5 s on 8 vCPUs (AMD EPYC).", "LDA single points on r²SCAN's structures, in the DFT code (64 atoms): 1,496 s on 16 vCPUs (Intel Xeon Platinum 8259CL)."]}